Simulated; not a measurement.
{"material": "amorphous Ge₃₁Si₁₆Ga₅Te₄₈", "family": "chalcogenide glasses", "design": {"Ge": 31, "As": 0, "Sb": 0, "Si": 16, "Ga": 5, "chalcogens": {"Te": 100}}, "nominal_atomic_percent": {"Ge": 31, "Si": 16, "Ga": 5, "Te": 48.0}, "method": "One small cell of this glass, which a learned potential quenched from the melt. r²SCAN-D3 in the DFT code relaxed the atoms without spin, in a cell whose volume the potential had set, and HSE06 was run on the result. A gap lies between a cell's highest filled and lowest empty levels at Γ. The gap without tail states leaves about four orbitals per hundred atoms out of each band. The formation energy is from the elements' crystals, with no correction. The quench is many orders of magnitude faster than any real melt's, and the glass has no hydrogen or pores, so a deposited film may be denser or lighter. This composition may crystallise or unmix when it is really melted. In tests r²SCAN-D3 lowered the potential's resting cells by 20 to 75 meV/atom, so the potential's structures are approximate.", "check_against_measurements": "None of these values has been checked against measurements.", "atoms_in_the_cell": {"Ga": 4, "Ge": 25, "Si": 13, "Te": 39}, "shows_crystalline_order": false, "formation_energy_ev_per_atom": 0.023, "r2scan_gap_ev": 0.349, "r2scan_gap_without_tail_states_ev": 1.187, "hse06_gap_ev": 0.491, "hse06_gap_without_tail_states_ev": 1.525, "relaxation": {"converged": true, "steps": 13, "energy_change_ev": -1.565, "largest_force_left_ev_per_angstrom": 0.034}, "structure_from_the_learned_potential": {"cubic_cell_side_angstrom": 13.646, "positions_angstrom": {"Ga": [[0.37, 0.825, 13.044], [6.506, 6.206, 0.99], [3.648, 0.094, 6.899], [7.786, 0.048, 10.299]], "Ge": [[6.053, 2.15, 1.484], [0.044, 4.228, 5.672], [7.013, 2.351, 6.937], [1.054, 3.047, 7.626], [0.02, 9.983, 12.752], [0.893, 12.917, 9.658], [0.414, 8.901, 3.926], [11.224, 1.301, 7.535], [12.041, 7.908, 9.711], [11.402, 3.258, 5.297], [4.56, 7.713, 9.874], [2.679, 6.0, 9.831], [4.813, 8.713, 7.592], [2.967, 7.287, 6.516], [7.08, 0.534, 5.025], [3.696, 10.945, 4.325], [3.202, 3.886, 8.514], [10.796, 6.992, 13.494], [7.395, 4.903, 6.881], [11.651, 8.773, 11.988], [0.194, 6.223, 9.235], [9.655, 11.98, 13.328], [8.255, 12.158, 3.77], [12.484, 5.69, 1.314], [6.895, 8.522, 6.193]], "Si": [[13.517, 12.179, 0.116], [2.709, 7.794, 13.052], [9.308, 11.318, 7.698], [0.111, 2.579, 2.236], [9.966, 7.539, 8.521], [10.866, 11.389, 9.471], [10.016, 10.432, 11.481], [8.589, 7.024, 10.31], [7.27, 6.446, 4.997], [7.01, 0.4, 0.054], [9.258, 6.975, 3.768], [9.144, 9.077, 6.943], [1.481, 12.327, 1.841]], "Te": [[11.873, 0.043, 10.02], [5.565, 0.013, 11.722], [2.13, 9.493, 11.245], [11.457, 11.767, 1.535], [1.972, 1.292, 11.063], [9.864, 5.334, 11.712], [6.737, 4.003, 13.327], [9.302, 0.868, 12.632], [12.792, 10.077, 8.452], [10.011, 5.343, 7.312], [7.797, 9.178, 11.377], [7.02, 12.054, 8.307], [2.171, 1.184, 1.581], [0.784, 8.374, 1.063], [4.912, 1.736, 8.56], [0.124, 6.716, 6.596], [1.186, 4.597, 3.316], [3.064, 8.205, 4.024], [10.568, 4.885, 3.13], [4.032, 4.863, 6.25], [3.691, 11.298, 1.464], [7.342, 11.714, 1.029], [5.026, 8.291, 0.201], [0.706, 11.634, 4.144], [6.499, 10.095, 4.14], [3.465, 11.011, 7.274], [12.969, 3.733, 9.459], [8.683, 7.836, 1.393], [12.285, 1.234, 3.738], [8.1, 2.093, 3.167], [2.525, 5.369, 12.368], [4.5, 0.478, 4.458], [12.555, 3.067, 0.079], [10.594, 8.835, 4.848], [6.534, 5.786, 9.405], [1.004, 0.47, 7.1], [8.85, 2.029, 8.823], [5.577, 5.6, 3.364], [10.455, 12.776, 5.976]]}}, "structure_relaxed_by_dft": {"cubic_cell_side_angstrom": 13.646, "positions_angstrom": {"Ga": [[0.448, 0.815, 13.053], [6.471, 5.997, 0.983], [3.691, 13.574, 6.874], [7.583, 0.168, 10.278]], "Ge": [[6.033, 2.102, 1.635], [0.081, 4.27, 5.632], [7.076, 2.34, 6.855], [1.114, 3.123, 7.636], [13.606, 10.047, 12.66], [0.926, 12.994, 9.719], [0.586, 8.894, 3.79], [11.072, 1.376, 7.684], [12.015, 7.882, 9.745], [11.34, 3.441, 5.269], [4.697, 7.908, 10.049], [2.743, 6.137, 9.931], [4.591, 8.719, 7.639], [3.068, 7.247, 6.236], [7.151, 0.326, 5.11], [3.943, 11.016, 4.134], [3.238, 3.941, 8.623], [10.787, 6.928, 13.508], [7.295, 4.985, 6.865], [11.586, 8.761, 12.025], [0.287, 6.312, 9.199], [9.647, 11.888, 13.403], [8.68, 12.565, 3.474], [12.665, 5.665, 1.138], [6.744, 8.632, 6.205]], "Si": [[13.436, 12.183, 0.155], [2.639, 7.674, 13.115], [9.33, 11.372, 7.721], [0.185, 2.519, 2.343], [9.923, 7.559, 8.5], [10.837, 11.34, 9.508], [9.94, 10.367, 11.495], [8.544, 7.046, 10.272], [7.244, 6.551, 4.995], [6.836, 0.43, 0.031], [9.286, 7.015, 3.782], [9.059, 9.147, 6.958], [1.52, 12.23, 1.793]], "Te": [[11.825, 13.641, 10.037], [5.392, 0.161, 11.648], [2.118, 9.316, 11.23], [11.425, 11.831, 1.681], [1.903, 1.405, 11.066], [9.918, 5.374, 11.592], [6.709, 3.823, 13.309], [9.178, 0.69, 12.51], [12.873, 10.105, 8.635], [9.997, 5.361, 7.311], [7.698, 9.143, 11.416], [7.03, 11.982, 8.472], [2.147, 1.101, 1.586], [0.568, 8.36, 1.033], [4.904, 1.774, 8.383], [0.294, 6.837, 6.526], [1.379, 4.513, 3.341], [3.181, 8.114, 3.773], [10.678, 4.992, 3.042], [4.104, 4.815, 6.271], [3.772, 11.383, 1.22], [7.293, 11.72, 1.021], [4.965, 8.086, 0.295], [0.72, 11.616, 4.1], [6.632, 10.183, 4.145], [3.176, 10.922, 7.347], [12.966, 3.866, 9.397], [8.63, 7.8, 1.36], [12.462, 1.356, 4.024], [8.359, 1.723, 3.078], [2.073, 5.347, 12.367], [4.533, 0.368, 4.453], [12.444, 2.832, 0.226], [10.504, 8.967, 4.858], [6.476, 5.807, 9.402], [1.018, 0.535, 7.188], [8.741, 2.205, 8.98], [5.815, 5.289, 3.408], [10.557, 12.852, 6.1]]}}, "run_times": ["a learned potential's quench at 0.5 K/ps in LAMMPS, 4 melts to a run, 4 runs (400 atoms): 6,084 to 6,346 s each on 4 vCPUs (AMD EPYC).", "a learned potential's quench of 6 small cells in LAMMPS (81 atoms): 265 s on 4 vCPUs (AMD EPYC).", "r²SCAN-D3 relaxation, 6 runs (80 to 81 atoms): 143 to 323 s each on 16 vCPUs (AMD EPYC).", "r²SCAN-D3 single point, 6 runs (80 to 81 atoms): 9 to 26 s each on 16 vCPUs (AMD EPYC, Intel Xeon).", "HSE06 single point, 6 runs (80 to 81 atoms): 45 to 51 s each on 16 vCPUs (AMD EPYC, Intel Xeon)."]}